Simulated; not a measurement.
{"subject": "Diffusion of Sn in place of Al, with one Al vacancy, along the Σ3 (112)[1-10] symmetric tilt boundary of IrAl (CsCl type)", "series": ["Vacancies, alone or with a guest, diffusing along the Σ3 (112)[1-10] symmetric tilt boundary of IrAl (CsCl type), in which the moving element changes", "Diffusion of Sn in place of Al, with one Al vacancy, along grain boundaries of IrAl (CsCl type), in which the boundary changes"], "method": "Plane-wave PAW r²SCAN, at a cutoff of 570 eV, with no spin–orbit coupling, zero-point energy, tunnelling or entropy. The periodic cell has 160 sites and one defect, 9.9 Å from its images. Its size is fixed, as are the atoms at its second boundary, 12.4 Å away. The perfect crystal's cell has 128 sites, and meshes that are about as dense. A learned potential proposed the defect's forms and the hops between them, some of several atoms at once, within about 4.5 Å of the boundary. An optimiser of ours then relaxed on r²SCAN's forces the forms that might be lowest, and the forms and saddles of the lowest routes, aiming at 0.03 eV/Å, on 4 k-points and with a Gaussian smearing of 0.25 eV. Those runs had no spin. It passed by those of the host's hops that the potential, corrected by the case's DFT results, put about 0.3 eV or more under their route's top. Hops in which atoms pass from site to site in a ring round the cell, or that take an antisite about half its width from the rest of the defect, were left out. Each relaxed hop was traced from end to end, in steps that move no atom by more than about 1 Å, so a short one may have no points but its ends and its top. No frequencies were calculated. Each energy is a single point on 27 k-points, with a search for lower electronic states, extrapolated from a smearing of 0.15 eV. There the program solves a few k-points and interpolates to the rest, and the search's trials take a coarser mesh. The other methods are such single points on r²SCAN's deciding structures, on 27 k-points, scaled to their own volume of IrAl: PBEsol (330 eV, lengths × 0.9984) and RPBE (330 eV, lengths × 1.0128). Lengths, charges and moments are r²SCAN's. A route is a chain of hops that carries Sn on without end, at least partly along the named direction, and its migration barrier is its highest point over that defect's lowest form. A guest and its vacancy or extra atom travel together, within about half the cell's width, so routes on which they part are left out. Of the host's atoms only Al was sent from site to site, so forms and routes with antisites weren't sought, though any that turned up count. They could raise or lower the barrier. Each migration barrier counts from the lowest state in its own cell, so where the boundary binds the mover it can have a higher one than the crystal and still carry more.", "known_errors": "In random cases without a gap, a second search, twice as hard and on another potential, changed the easiest direction's value by 0.03 eV on average (2% of the mean value), and by over 0.1 eV in 4 of 32, and the other direction's by 0.02 eV on average (1% of the mean value), and by over 0.1 eV in 3 of 32. In tests, mostly of metals' grain boundaries, a new search in a cell of about twice the area changed the easiest direction's value by 0.15 eV on average (8% of the mean value), and by over 0.1 eV in 7 of 12, and the other direction's by 0.13 eV on average (6% of the mean value), and by over 0.1 eV in 3 of 11. One ordered boundary or interface at 0 K isn't a real one, which is more disordered and has many routes. Perfect IrAl is barely stable against vacancies, and in r²SCAN slightly unstable. ", "lab_check": "Too few measurements could be compared to pass or fail our migration barriers in conducting compounds. The mean error of r²SCAN was 1.56 eV for 3 loosely measured activation energies of guests in films of TiN (205% of their size, with all of ours too high). Such measurements disagree widely, and a film may have open gaps between its grains.", "clean_boundary": {"method": "r²SCAN", "crystal": "CsCl type", "sigma": 3, "disorientation_deg": 60.0, "energy_J_m2": 0.603, "excess_volume_A": 0.17, "work_of_separation_J_m2": 4.16, "roomiest_hole_radius_A": 1.9, "roomiest_hole_radius_in_the_bulk_A": 1.67, "repeat_in_coincidence_cells": 1, "found_by": "A search of 1,282 trials on interatomic potentials, ranked by the learned PET-MAD, varied the grains' slide, the boundary's number of atoms and its repeat, at the crystal's composition. r²SCAN relaxed the lowest candidates, and this is the lowest of those that ended soundly, or the simplest that ties with it."}, "in_the_perfect_crystal": [{"defect": "Sn in place of Al, with one Al vacancy", "searched": {"PET-MAD": {"starts": 20, "forms": 4, "paths": 4}, "r²SCAN": {"forms": 2, "paths": 2}}, "forms": [{"form": "A", "Sn": {"neighbours_A": {"Ir": [2.61, 2.61, 2.61, 2.61, 2.69, 2.69, 2.69, 2.69], "Al": [3.02, 3.02, 3.02, 3.02, 3.13]}, "next_atom_beyond_those_A": 4.13, "Voronoi_volume_A3": 14.7, "from_the_nearest_Al_site_A": 0.1, "Bader_charge_e": 1.06}, "emptiest_Al_site_before_it_was_emptied": {"neighbours_A": {"Ir": [2.59, 2.59, 2.59, 2.59, 2.59, 2.59, 2.59, 2.59], "Al": [2.99, 2.99, 2.99, 2.99, 2.99, 2.99]}, "next_atom_beyond_those_A": 4.23, "Voronoi_volume_A3": 13.4}, "nearest_atom_to_that_site_now_A": 2.6, "Sn_to_that_A": 2.89, "over_the_lowest_form_eV": {"r²SCAN": 0.0}}, {"form": "B", "Sn": {"neighbours_A": {"Ir": [2.63, 2.63, 2.65, 2.65, 2.65, 2.65, 2.66, 2.66], "Al": [3.02, 3.02, 3.02, 3.02, 3.05, 3.05]}, "next_atom_beyond_those_A": 4.23, "Voronoi_volume_A3": 14.2, "from_the_nearest_Al_site_A": 0.02, "Bader_charge_e": 1.09}, "emptiest_Al_site_before_it_was_emptied": {"neighbours_A": {"Ir": [2.59, 2.59, 2.59, 2.59, 2.59, 2.59, 2.59, 2.59], "Al": [2.99, 2.99, 2.99, 2.99, 2.99, 2.99]}, "next_atom_beyond_those_A": 4.23, "Voronoi_volume_A3": 13.4}, "nearest_atom_to_that_site_now_A": 2.58, "Sn_to_that_A": 4.22, "over_the_lowest_form_eV": {"r²SCAN": 0.32}}], "main_hops": [{"hop": 1, "between_forms": ["A", "A"], "atoms_that_move_A": [["Sn", 2.79]], "Sn_at_the_top": {"neighbours_A": {"Ir": [2.43, 2.43, 2.43, 2.43]}, "next_atom_beyond_those_A": 3.32, "Voronoi_volume_A3": 18.6, "Bader_charge_e": 1.09}, "top_over_its_two_ends_eV": {"r²SCAN": [2.52, 2.52]}, "top_over_the_lowest_form_eV": {"r²SCAN": 2.52}}, {"hop": 2, "between_forms": ["A", "B"], "atoms_that_move_A": [["Al", 2.87]], "Al_at_the_top": {"neighbours_A": {"Ir": [2.32, 2.32, 2.32, 2.32]}, "next_atom_beyond_those_A": 3.19, "Voronoi_volume_A3": 17.4, "Bader_charge_e": 2.19}, "top_over_its_two_ends_eV": {"r²SCAN": [2.21]}}], "lowest_route_in_any_direction": {"hops_in_a_repeat": 5, "repeat_A": 2.99, "highest_hop": 2}}], "at_the_boundary": [{"defect": "Sn in place of Al, with one Al vacancy", "searched": {"PET-MAD": {"starts": 76, "forms": 52, "paths": 95}, "r²SCAN": {"forms": 14, "paths": 11, "further_tops_looked_at": 1}}, "forms": [{"form": "A", "Sn": {"height_A": 0.32, "neighbours_A": {"Ir": [2.56, 2.56, 2.72, 2.87, 2.99, 3.14, 3.15, 3.16], "Al": [2.81, 2.81]}, "next_atom_beyond_those_A": 3.5, "Voronoi_volume_A3": 18.4, "from_the_nearest_Al_site_A": 1.02, "Bader_charge_e": 0.85}, "emptiest_Al_site_before_it_was_emptied": {"height_A": 1.33, "neighbours_A": {"Ir": [2.58, 2.58, 2.58, 2.58, 2.61, 2.65, 2.65], "Al": [2.67, 2.95, 2.95, 2.98, 3.03, 3.03]}, "next_atom_beyond_those_A": 3.73, "Voronoi_volume_A3": 13.9}, "nearest_atom_to_that_site_now_A": 1.65, "Sn_to_that_A": 1.65, "over_the_lowest_form_eV": {"r²SCAN": 0.0}}, {"form": "B", "Sn": {"height_A": 0.08, "neighbours_A": {"Ir": [2.64, 2.67, 2.67, 2.68, 2.68, 2.75, 2.75, 2.77], "Al": [3.07, 3.07, 3.1, 3.1, 3.14]}, "next_atom_beyond_those_A": 4.17, "Voronoi_volume_A3": 15.5, "from_the_nearest_Al_site_A": 0.09, "Bader_charge_e": 0.98}, "emptiest_Al_site_before_it_was_emptied": {"height_A": 2.49, "neighbours_A": {"Ir": [2.55, 2.55, 2.58, 2.6, 2.62, 2.62, 2.63, 2.63], "Al": [2.95, 2.95, 3.01, 3.01, 3.02, 3.06]}, "next_atom_beyond_those_A": 4.23, "Voronoi_volume_A3": 13.5}, "nearest_atom_to_that_site_now_A": 2.59, "Sn_to_that_A": 2.97, "over_the_lowest_form_eV": {"r²SCAN": 0.91}}, {"form": "C", "Sn": {"height_A": 1.18, "neighbours_A": {"Ir": [2.62, 2.64, 2.67, 2.71, 2.72, 2.74, 2.77], "Al": [2.65, 3.02, 3.04, 3.09, 3.16]}, "next_atom_beyond_those_A": 3.54, "Voronoi_volume_A3": 15.8, "from_the_nearest_Al_site_A": 0.21, "Bader_charge_e": 0.79}, "emptiest_Al_site_before_it_was_emptied": {"height_A": 0.0, "neighbours_A": {"Ir": [2.59, 2.59, 2.66, 2.66, 2.67, 2.67, 2.67, 2.67], "Al": [3.03, 3.03, 3.03, 3.03, 3.06, 3.06]}, "next_atom_beyond_those_A": 4.23, "Voronoi_volume_A3": 14.3}, "nearest_atom_to_that_site_now_A": 2.58, "Sn_to_that_A": 2.85, "over_the_lowest_form_eV": {"r²SCAN": 1.17}}, {"form": "D", "Sn": {"height_A": 2.53, "neighbours_A": {"Ir": [2.6, 2.62, 2.63, 2.65, 2.65, 2.68, 2.72, 2.72], "Al": [2.97, 3.04, 3.05, 3.08, 3.1]}, "next_atom_beyond_those_A": 4.14, "Voronoi_volume_A3": 14.7, "from_the_nearest_Al_site_A": 0.09, "Bader_charge_e": 1.04}, "emptiest_Al_site_before_it_was_emptied": {"height_A": 3.75, "neighbours_A": {"Ir": [2.53, 2.59, 2.59, 2.59, 2.6, 2.6, 2.6, 2.6], "Al": [2.98, 2.99, 2.99, 3.0, 3.01, 3.01]}, "next_atom_beyond_those_A": 4.19, "Voronoi_volume_A3": 13.4}, "nearest_atom_to_that_site_now_A": 2.58, "Sn_to_that_A": 2.92, "over_the_lowest_form_eV": {"r²SCAN": 1.3}}, {"form": "E", "Sn": {"height_A": 2.37, "neighbours_A": {"Ir": [2.6, 2.6, 2.62, 2.63, 2.68, 2.73, 2.73, 2.76], "Al": [2.98, 2.98, 3.05, 3.05, 3.17]}, "next_atom_beyond_those_A": 4.13, "Voronoi_volume_A3": 14.9, "from_the_nearest_Al_site_A": 0.14, "Bader_charge_e": 1.03}, "emptiest_Al_site_before_it_was_emptied": {"height_A": 0.0, "neighbours_A": {"Ir": [2.59, 2.59, 2.66, 2.66, 2.67, 2.67, 2.67, 2.67], "Al": [3.03, 3.03, 3.03, 3.03, 3.06, 3.06]}, "next_atom_beyond_those_A": 4.23, "Voronoi_volume_A3": 14.3}, "nearest_atom_to_that_site_now_A": 2.66, "Sn_to_that_A": 2.92, "over_the_lowest_form_eV": {"r²SCAN": 1.62}}, {"form": "F", "Sn": {"height_A": 2.47, "neighbours_A": {"Ir": [2.62, 2.62, 2.64, 2.65, 2.66, 2.68, 2.68, 2.7], "Al": [2.97, 3.01, 3.04, 3.05, 3.06, 3.07]}, "next_atom_beyond_those_A": 4.23, "Voronoi_volume_A3": 14.3, "from_the_nearest_Al_site_A": 0.03, "Bader_charge_e": 1.06}, "emptiest_Al_site_before_it_was_emptied": {"height_A": 2.49, "neighbours_A": {"Ir": [2.55, 2.55, 2.58, 2.6, 2.62, 2.62, 2.63, 2.63], "Al": [2.95, 2.95, 3.01, 3.01, 3.02, 3.06]}, "next_atom_beyond_those_A": 4.23, "Voronoi_volume_A3": 13.5}, "nearest_atom_to_that_site_now_A": 2.51, "Sn_to_that_A": 4.21, "over_the_lowest_form_eV": {"r²SCAN": 1.65}}], "main_hops": [{"hop": 1, "between_forms": ["A", "C"], "atoms_that_move_A": [["Al", 3.21], ["Sn", 1.5]], "Sn_at_the_top": {"height_A": 1.29, "neighbours_A": {"Al": [2.51, 2.94, 3.0, 3.09, 3.12], "Ir": [2.59, 2.64, 2.66, 2.66, 2.7, 2.72, 2.73]}, "next_atom_beyond_those_A": 3.54, "Voronoi_volume_A3": 14.8, "Bader_charge_e": 0.66}, "top_over_its_two_ends_eV": {"r²SCAN": [3.05, 1.88]}, "top_over_the_lowest_form_eV": {"r²SCAN": 3.05}}, {"hop": 2, "between_forms": ["B", "E"], "atoms_that_move_A": [["Sn", 2.83]], "Sn_at_the_top": {"height_A": 1.25, "neighbours_A": {"Ir": [2.44, 2.52]}, "next_atom_beyond_those_A": 3.07, "Voronoi_volume_A3": 19.2, "Bader_charge_e": 1.0}, "top_over_its_two_ends_eV": {"r²SCAN": [2.21, 1.5]}, "top_over_the_lowest_form_eV": {"r²SCAN": 3.13}}, {"hop": 3, "between_forms": ["D", "F"], "atoms_that_move_A": [["Al", 2.91]], "Al_at_the_top": {"height_A": 3.06, "neighbours_A": {"Ir": [2.33, 2.34, 2.36, 2.4]}, "next_atom_beyond_those_A": 2.94, "Voronoi_volume_A3": 17.6, "Bader_charge_e": 2.2}, "top_over_its_two_ends_eV": {"r²SCAN": [2.26, 1.91]}, "top_over_the_lowest_form_eV": {"r²SCAN": 3.56}}], "lowest_route_along_[1-10]": {"hops_in_a_repeat": 6, "repeat_A": {"[1-10]": 4.23, "[11-1]": 0.0}, "highest_hop": 1, "migration_barrier_eV": {"r²SCAN": 3.05, "PBEsol": 2.96, "RPBE": 2.76}}, "lowest_route_along_[11-1]": {"hops_in_a_repeat": 11, "repeat_A": {"[1-10]": 0.0, "[11-1]": 5.18}, "highest_hop": 3, "migration_barrier_eV": {"r²SCAN": 3.56, "PBEsol": 3.51, "RPBE": 3.2}}}], "result": {"along [1-10]": {"migration_barrier_eV": {"r²SCAN": 3.05, "PBEsol": 2.96, "RPBE": 2.76}}, "along [11-1]": {"migration_barrier_eV": {"r²SCAN": 3.56, "PBEsol": 3.51, "RPBE": 3.2}}, "segregation_energy_eV_negative_if_bound": {"r²SCAN": -0.95, "PBEsol": -0.92, "RPBE": -0.88}, "easiest_top_over_the_lowest_state_in_the_perfect_crystal_eV": {"r²SCAN": 2.1, "PBEsol": 2.04, "RPBE": 1.88}, "easiest_direction_less_the_perfect_crystal_eV": {"r²SCAN": 0.52, "PBEsol": 0.5, "RPBE": 0.54}, "with_the_segregation_energy_counted": {"about": "That difference plus the segregation energy is the change in the activation energy of the flux that this defect carries, while it's dilute and in equilibrium with the perfect crystal. A strongly bound one soon fills its sites, and then gains less. Another defect may carry more.", "easiest_direction_less_the_perfect_crystal_eV": {"r²SCAN": -0.44, "PBEsol": -0.42, "RPBE": -0.35}, "agreement": "The methods agree on the sign. In r²SCAN, PBEsol and RPBE that flux has a lower activation energy along the boundary. They span 0.09 eV, or 20% of the largest."}, "log10_rates": {"about": "The common logarithm of (kT/h) exp(−E/kT), per second, with that migration barrier as E. The prefactor is assumed, and entropies and correlation are left out, so it may be off by a few powers of ten. It's for a defect that is already there.", "at_100_C": {"easiest direction": {"r²SCAN": -28.3, "PBEsol": -27.1, "RPBE": -24.4, "spread": 3.9}, "perfect crystal": {"r²SCAN": -21.3, "PBEsol": -20.3, "RPBE": -17.1, "spread": 4.2}}, "at_400_C": {"easiest direction": {"r²SCAN": -9.7, "PBEsol": -9.0, "RPBE": -7.5, "spread": 2.2}, "perfect crystal": {"r²SCAN": -5.8, "PBEsol": -5.3, "RPBE": -3.5, "spread": 2.3}}}}, "structures": {"of": "Sn in place of Al, with one Al vacancy, at the boundary, relaxed in r²SCAN", "cell_A": [[8.4672, 5.1851, 0.0], [-8.4672, 5.1851, 0.0], [0.0, 0.0, 24.7844]], "boundary_at_z_A": 12.39, "symbols": "Ir Ir Ir Ir Ir Ir Ir Ir Ir Ir Ir Ir Al Al Al Al Al Al Al Al Al Al Al Al Ir Ir Ir Ir Ir Ir Ir Ir Ir Ir Ir Ir Ir Ir Ir Ir Ir Ir Ir Ir Ir Ir Ir Ir Ir Ir Ir Ir Ir Ir Ir Ir Ir Ir Ir Ir Ir Ir Ir Ir Ir Ir Ir Ir Ir Ir Ir Ir Ir Ir Ir Ir Ir Ir Ir Ir Ir Ir Ir Ir Ir Ir Ir Ir Ir Ir Ir Ir Al Al Al Al Al Al Al Al Al Al Al Al Al Al Al Al Al Al Al Al Al Al Al Al Al Al Al Al Al Al Al Al Al Al Al Al Al Al Al Al Al Al Al Al Al Al Al Al Al Al Al Al Al Al Al Al Al Al Al Al Al Al Al Al Al Al Sn", "lowest_form_A": [[-2.12, 6.96, 0.0], [-4.23, 8.66, 1.37], [-4.23, 8.66, 23.42], [2.12, 1.78, 0.0], [0.0, 3.48, 1.37], [0.0, 3.48, 23.42], [2.12, 6.96, 0.0], [0.0, 8.66, 1.37], [0.0, 8.66, 23.42], [6.35, 6.96, 0.0], [4.23, 8.66, 1.37], [4.23, 8.66, 23.42], [-2.12, 9.56, 0.0], [-4.23, 6.09, 1.33], [-4.23, 6.09, 23.45], [2.12, 4.37, 0.0], [0.0, 0.9, 1.33], [0.0, 0.9, 23.45], [2.12, 9.56, 0.0], [0.0, 6.09, 1.33], [0.0, 6.09, 23.45], [6.35, 9.56, 0.0], [4.23, 6.09, 1.33], [4.23, 6.09, 23.45], [-2.12, 5.2, 2.53], [-4.23, 6.92, 3.79], [-2.12, 8.64, 4.99], [-4.23, 5.19, 6.2], [-2.1, 6.9, 7.42], [-4.23, 8.63, 8.62], [-2.12, 10.36, 9.89], [-4.23, 6.91, 11.03], [-1.9, 8.57, 12.4], [-4.23, 6.9, 13.75], [-2.11, 10.36, 14.91], [-4.23, 8.62, 16.17], [-2.1, 6.9, 17.37], [-4.23, 5.18, 18.58], [-2.12, 8.64, 19.8], [-4.23, 6.92, 21.0], [-2.12, 5.2, 22.26], [2.12, 0.02, 2.53], [-0.0, 1.74, 3.78], [2.12, 3.46, 4.99], [-0.01, -0.0, 6.2], [2.11, 1.72, 7.42], [-0.0, 3.45, 8.62], [2.12, 5.17, 9.89], [0.01, 1.73, 11.02], [1.9, 3.38, 12.4], [0.02, 1.73, 13.77], [2.11, 5.18, 14.91], [-0.0, 3.44, 16.17], [2.1, 1.71, 17.37], [-0.01, -0.01, 18.59], [2.12, 3.46, 19.8], [-0.0, 1.73, 21.01], [2.12, 0.02, 22.26], [2.12, 5.2, 2.53], [0.0, 6.92, 3.78], [2.12, 8.65, 4.98], [0.01, 5.18, 6.2], [2.12, 6.91, 7.42], [0.0, 8.63, 8.62], [2.12, 10.37, 9.86], [-0.01, 6.92, 11.02], [2.12, 8.62, 12.39], [-0.02, 6.92, 13.77], [2.12, 10.36, 14.93], [0.01, 8.62, 16.17], [2.13, 6.91, 17.37], [0.01, 5.18, 18.59], [2.12, 8.64, 19.81], [0.0, 6.92, 21.01], [2.12, 5.2, 22.26], [6.35, 5.2, 2.53], [4.23, 6.92, 3.78], [6.35, 8.65, 4.98], [4.23, 5.19, 6.2], [6.34, 6.91, 7.42], [4.23, 8.64, 8.62], [6.35, 10.37, 9.86], [4.24, 6.9, 11.02], [6.34, 8.62, 12.39], [4.24, 6.88, 13.74], [6.35, 10.37, 14.93], [4.23, 8.62, 16.16], [6.34, 6.91, 17.37], [4.23, 5.19, 18.59], [6.35, 8.64, 19.81], [4.23, 6.92, 21.01], [6.35, 5.2, 22.26], [-2.12, 7.79, 2.5], [-4.24, 9.52, 3.75], [-2.12, 6.05, 4.97], [-4.23, 7.79, 6.23], [-2.12, 9.51, 7.45], [-4.23, 6.05, 8.65], [-2.14, 7.8, 9.9], [-2.13, 6.01, 12.4], [-2.16, 7.81, 14.88], [-4.23, 6.05, 16.13], [-2.12, 9.5, 17.34], [-4.23, 7.78, 18.55], [-2.12, 6.05, 19.81], [-4.23, 9.51, 21.03], [-2.12, 7.78, 22.28], [2.12, 2.6, 2.5], [0.0, 4.33, 3.75], [2.12, 0.87, 4.97], [-0.0, 2.59, 6.2], [2.12, 4.32, 7.45], [-0.02, 0.85, 8.66], [2.14, 2.62, 9.9], [-0.04, 4.32, 11.05], [2.13, 0.82, 12.4], [-0.04, 4.32, 13.75], [2.16, 2.62, 14.88], [-0.02, 0.84, 16.13], [2.13, 4.32, 17.34], [-0.0, 2.59, 18.58], [2.12, 0.86, 19.81], [0.0, 4.33, 21.03], [2.12, 2.6, 22.28], [2.12, 7.79, 2.5], [-0.0, 9.52, 3.75], [2.12, 6.05, 4.97], [0.0, 7.78, 6.2], [2.12, 9.51, 7.43], [0.02, 6.03, 8.66], [2.12, 7.77, 9.91], [0.04, 9.51, 11.05], [1.99, 6.05, 12.43], [0.04, 9.51, 13.75], [2.13, 7.76, 14.88], [0.03, 6.03, 16.13], [2.12, 9.5, 17.36], [0.0, 7.77, 18.58], [2.12, 6.04, 19.81], [-0.0, 9.51, 21.03], [2.12, 7.78, 22.29], [6.35, 7.79, 2.5], [4.23, 9.52, 3.75], [6.35, 6.05, 4.97], [4.23, 7.78, 6.2], [6.35, 9.51, 7.43], [4.24, 6.01, 8.68], [6.34, 7.77, 9.91], [4.23, 9.49, 11.07], [6.48, 6.05, 12.42], [4.23, 9.47, 13.73], [6.34, 7.76, 14.88], [4.24, 5.99, 16.09], [6.35, 9.5, 17.36], [4.23, 7.77, 18.58], [6.35, 6.05, 19.81], [4.23, 9.52, 21.04], [6.35, 7.78, 22.29], [-4.24, 9.58, 12.08]], "top_of_the_easiest_route_A": [[-2.12, 6.96, 0.0], [-4.23, 8.66, 1.37], [-4.23, 8.66, 23.42], [2.12, 1.78, 0.0], [0.0, 3.48, 1.37], [0.0, 3.48, 23.42], [2.12, 6.96, 0.0], [0.0, 8.66, 1.37], [0.0, 8.66, 23.42], [6.35, 6.96, 0.0], [4.23, 8.66, 1.37], [4.23, 8.66, 23.42], [-2.12, 9.56, 0.0], [-4.23, 6.09, 1.33], [-4.23, 6.09, 23.45], [2.12, 4.37, 0.0], [0.0, 0.9, 1.33], [0.0, 0.9, 23.45], [2.12, 9.56, 0.0], [0.0, 6.09, 1.33], [0.0, 6.09, 23.45], [6.35, 9.56, 0.0], [4.23, 6.09, 1.33], [4.23, 6.09, 23.45], [-2.12, 5.21, 2.52], [-4.23, 6.94, 3.77], [-2.11, 8.67, 4.96], [-4.22, 5.23, 6.18], [-2.1, 6.94, 7.4], [-4.22, 8.68, 8.61], [-2.02, 10.43, 9.68], [-4.23, 6.96, 11.03], [-2.02, 8.43, 12.46], [-4.25, 6.7, 13.77], [-2.11, 10.29, 14.97], [-4.26, 8.55, 16.22], [-2.13, 6.86, 17.39], [-4.24, 5.14, 18.6], [-2.12, 8.62, 19.81], [-4.24, 6.9, 21.02], [-2.12, 5.19, 22.26], [2.12, 0.03, 2.52], [0.0, 1.76, 3.77], [2.12, 3.49, 4.97], [0.01, 0.03, 6.18], [2.13, 1.77, 7.4], [0.01, 3.49, 8.59], [2.13, 5.22, 9.87], [0.02, 1.74, 11.0], [1.95, 3.38, 12.42], [-0.01, 1.66, 13.73], [2.06, 5.12, 14.96], [-0.03, 3.39, 16.18], [2.1, 1.67, 17.38], [-0.01, -0.04, 18.59], [2.11, 3.43, 19.82], [-0.01, 1.71, 21.01], [2.11, 0.0, 22.26], [2.12, 5.21, 2.52], [0.0, 6.94, 3.77], [2.12, 8.68, 4.96], [0.01, 5.22, 6.18], [2.13, 6.95, 7.39], [0.01, 8.67, 8.6], [2.12, 10.4, 9.86], [-0.02, 6.94, 11.02], [2.06, 8.6, 12.39], [0.01, 6.84, 13.76], [2.1, 10.28, 14.93], [0.0, 8.57, 16.18], [2.11, 6.86, 17.38], [-0.01, 5.15, 18.6], [2.11, 8.61, 19.81], [-0.0, 6.9, 21.01], [2.12, 5.19, 22.26], [6.35, 5.21, 2.52], [4.24, 6.94, 3.77], [6.36, 8.68, 4.95], [4.24, 5.23, 6.18], [6.36, 6.97, 7.37], [4.24, 8.7, 8.58], [6.37, 10.41, 9.84], [4.16, 7.12, 10.95], [6.34, 8.57, 12.37], [4.22, 6.81, 13.7], [6.34, 10.28, 14.95], [4.23, 8.56, 16.16], [6.34, 6.86, 17.38], [4.22, 5.14, 18.6], [6.34, 8.61, 19.82], [4.23, 6.9, 21.01], [6.35, 5.19, 22.26], [-2.12, 7.8, 2.49], [-4.23, 9.54, 3.74], [-2.11, 6.08, 4.96], [-4.22, 7.82, 6.22], [-2.12, 9.52, 7.37], [-4.22, 6.1, 8.65], [-2.15, 7.85, 9.91], [-2.11, 5.91, 12.39], [-2.1, 7.68, 14.93], [-4.25, 5.96, 16.16], [-2.12, 9.46, 17.36], [-4.25, 7.73, 18.61], [-2.12, 6.02, 19.83], [-4.24, 9.49, 21.04], [-2.12, 7.77, 22.29], [2.12, 2.61, 2.5], [0.01, 4.35, 3.74], [2.13, 0.9, 4.96], [0.01, 2.63, 6.18], [2.14, 4.36, 7.44], [0.06, 0.92, 8.61], [2.14, 2.66, 9.93], [-0.01, 4.32, 11.05], [2.09, 0.79, 12.38], [-0.05, 4.24, 13.73], [2.04, 2.48, 14.9], [-0.02, 0.8, 16.13], [2.09, 4.27, 17.38], [-0.01, 2.55, 18.59], [2.11, 0.83, 19.82], [-0.01, 4.31, 21.04], [2.11, 2.59, 22.29], [2.12, 7.8, 2.49], [0.0, 9.54, 3.74], [2.12, 6.08, 4.96], [0.01, 7.81, 6.19], [2.13, 9.54, 7.42], [0.04, 6.07, 8.65], [2.07, 7.83, 9.86], [-0.05, 9.55, 11.08], [2.09, 5.99, 12.33], [-0.03, 9.46, 13.73], [2.13, 7.7, 14.87], [-0.02, 5.99, 16.15], [2.11, 9.45, 17.36], [-0.01, 7.74, 18.59], [2.11, 6.02, 19.82], [-0.01, 9.49, 21.04], [2.12, 7.77, 22.29], [6.35, 7.8, 2.49], [4.24, 9.54, 3.74], [6.36, 6.08, 4.96], [4.24, 7.82, 6.19], [6.36, 9.54, 7.41], [4.24, 6.07, 8.66], [6.37, 7.81, 9.9], [4.24, 9.62, 11.05], [5.1, 5.09, 11.56], [4.22, 9.35, 13.7], [6.34, 7.68, 14.83], [4.22, 5.99, 16.14], [6.34, 9.45, 17.37], [4.22, 7.73, 18.59], [6.34, 6.02, 19.82], [4.23, 9.49, 21.04], [6.35, 7.77, 22.29], [-4.3, 9.3, 13.69]]}, "run_times": ["search for forms and paths on the learned potential PET-MAD (159 atoms): 749 s on 16 vCPUs (AMD EPYC).", "r²SCAN relaxations of forms, paths and saddles in the DFT code, 13 runs (159 atoms): 14 to 92 s each on one H100.", "force constants on the learned potential PET-MAD, from which DFT's optimiser starts, 12 runs (159 atoms): 32 to 165 s each on 8 vCPUs (AMD EPYC, Intel Xeon).", "search for forms and paths on the learned potential PET-MAD, 13 runs (127 to 159 atoms): 3 to 128 s each on 8 vCPUs (AMD EPYC, Intel Xeon).", "r²SCAN single point, with a search for lower electronic states, in the DFT code, 13 runs (127 to 159 atoms): 40 to 56 s each on one H100.", "PBEsol stresses of the perfect crystal, for its lattice, in the DFT code (2 atoms): 8 s on 16 vCPUs (AMD EPYC).", "PBEsol single point, with a search for lower electronic states, in the DFT code, 6 runs (127 to 159 atoms): 17 to 19 s each on one H100.", "RPBE stresses of the perfect crystal, for its lattice, in the DFT code (2 atoms): 8 s on 16 vCPUs (AMD EPYC).", "RPBE single point, with a search for lower electronic states, in the DFT code, 6 runs (127 to 159 atoms): 18 to 22 s each on one H100.", "r²SCAN single point, with a search for lower electronic states, in the DFT code, 2 runs (128 to 160 atoms): 322 to 694 s each on 16 vCPUs (AMD EPYC).", "PBEsol single point, with a search for lower electronic states, in the DFT code, 2 runs (128 to 160 atoms): 93 to 241 s each on 16 vCPUs (AMD EPYC).", "RPBE single point, with a search for lower electronic states, in the DFT code, 2 runs (128 to 160 atoms): 83 to 266 s each on 16 vCPUs (AMD EPYC).", "r²SCAN relaxations of forms, paths and saddles in the DFT code, 4 runs (127 atoms): 303 to 575 s each on 8 vCPUs (AMD EPYC 9755)."]}